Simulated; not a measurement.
{"reaction": "CuI + Si2Cl6 → Cu(SiCl3) + SiCl3I", "what": "Silylation in the gas: I on Cu changes places with SiCl3 on the Si of Si2Cl6.", "about": "One reaction of two uncharged molecules in the gas. The first is a precursor for atomic layer or chemical vapour deposition, a fragment of one or the product of its earlier exchanges, and the other a co-reactant, etchant, by-product or radical that it may meet. Such reactions run where doses overlap, and are only analogues of those on a surface. The reaction was listed by rule, so the same pair may react faster in another way, and its molecules may never have been made. Each is taken as a monomer, though some, such as BH3 and many of Al's, dimerise. Formulas show which atoms are joined, and no multiple bonds.", "method": {"program": "PySCF 2.15.1, in Gaussian basis sets with density fitting. Elements beyond Kr have scalar-relativistic core potentials, and lighter ones no relativity.", "search": "The learned potential OrbMol-v2 searched each molecule's shapes, conformers and spins. It sought the path from random guesses with the bonds half made, and by drawing the free molecules together, and followed each saddle down on both sides. Isomers of one complex are taken to interconvert freely.", "structures": "The lowest few forms of each molecule and the lowest path's saddles were relaxed in ωB97X-D3(BJ), in def2-TZVP with def2-SVP on C and H. So were that path's intermediates, and the reactants' complex and the deepest one where the potential binds them by over 34 kJ/mol, in one whole spin. That functional also gave the harmonic vibrations (by finite differences), the dipoles, the Mayer bond orders and the Hirshfeld charges, whose free atoms are spherical, spin-restricted Hartree–Fock ones.", "energies": "Single points on those structures in def2-TZVPD, with no counterpoise correction. ωB97M-V is the main method, and each molecule has the spin that is lowest in it. Open shells are unrestricted, and so is a singlet saddle, pair's complex or molecule with a partly filled d shell, where ωB97X-D3(BJ) finds that lower. Those states were tested for stability only in that functional, from which the others start. The d⁰ molecules of Cr, Ru and Os were tested too, unless a doubt says otherwise, but are taken as open shells only where all four functionals prefer that by 8 kJ/mol or more, since exact exchange favours it. Other singlet molecules are restricted and untested. r²SCAN has no exact exchange, and usually puts barriers too low. Spin–orbit coupling is left out, but for the levels of free O, OH and halogen atoms, which are from separate first-order PBE0 runs in our DFT code.", "CCSD(T)": "On restricted Hartree–Fock orbitals with a frozen core, in def2-TZVPP, plus MP2's change on going to def2-QZVPP. It isn't extrapolated to a complete basis. Transition metals' outer s and p shells, and the d shells of Ga to Br and In to I, are correlated in these valence bases with no counterpoise correction, which overbinds their saddles and complexes (by up to 26 kJ/mol, or 39%, in a few tests in MP2).", "thermal_terms": "Ideal gases at 1 bar, of rigid rotors with unscaled harmonic vibrations, each in one conformer. The entropy of modes under about 100 cm⁻¹ is damped by Grimme's formula. All the methods share these terms.", "rates": "Transition-state theory from the free reactants over each saddle, with Eckart's tunnelling. That is in series with their meeting, as hard spheres 5 Å across, and with the products' parting, by detailed balance with such a meeting (or for a single product, with its falling apart at kT/h). They're forward rates, in the limit of high pressure, with any complex in a steady state. An error of 10 kJ/mol changes one eightfold at 300 °C. The shared entropies' error can be tenfold too, and isn't in the spread."}, "known_errors": ["Against measurements on small molecules, ωB97M-V missed three of our five marks. Its reaction enthalpies are off by 7 kJ/mol on average (8%) in 27 cases with no transition metal, which passed, and by 20 (24%) in 14 with one, which missed. Its 16 rates of abstraction are off threefold on average, which passed. Its 12 other rates are off twentyfold, and their changes between like cases by 106%, which missed. The worst are its only two of transition metals: Ti(NMe2)4 with NH3 is ten million times too slow, for no known reason, and Fe(CO)4 with H2, which changes spin, 20,000 times too fast. Its 20 activation energies are off by 7 kJ/mol (42%), which missed. In that order CCSD(T), which lacks that Ti case, is off by 6%, 16%, elevenfold, eightfold and 21%. Four more cases have no calculated rate. Nearly all the rates are of silanes and germanes, and none is of Mo, W, Ru, Rh or Ir, nor of an exchange between centres, a silylation, an addition to an oxo or a transfer of O.", "In 47 random cases with a rate, most of them small, a separate search from other random starts gave one over ten times higher in 1 (2%), by 300,000 times, and over ten times lower in 2.", "DFT refines only the potential's lowest saddle for a stage, unless that fails. "], "molecules": {"CuI": {"spin": "singlet", "reacting_bonds": ["Cu–I 2.37 Å, order 1.04"], "charges_e": ["Cu +0.36"], "dipole_D": 5.15, "symmetry_number": 1}, "Si2Cl6": {"spin": "singlet", "reacting_bonds": ["Si–Si 2.31 Å, order 0.90"], "charges_e": ["Si +0.24"], "dipole_D": 0.0, "symmetry_number": 6}, "Cu(SiCl3)": {"spin": "singlet", "reacting_bonds": ["Cu–Si 2.23 Å, order 1.04"], "charges_e": ["Cu +0.30"], "dipole_D": 5.52, "symmetry_number": 3}, "SiCl3I": {"spin": "singlet", "reacting_bonds": ["Si–I 2.39 Å, order 1.24"], "charges_e": ["Si +0.29"], "dipole_D": 0.48, "symmetry_number": 3}}, "reaction_enthalpy_at_298_K_kJ_mol": {"ωB97M-V": 20.5, "PW6B95-D3(BJ)": 21.8, "PBE0-D3(BJ)": 24.3, "r²SCAN-D4": 13.2, "CCSD(T)": 22.8, "range": "11.1 kJ/mol, 54% of their mean size", "signs": "agree"}, "of_which_zero_point_kJ_mol": -0.7, "reaction_entropy_at_298_K_J_mol_K": 22.2, "ωB97M-V_reaction_free_energy_at_1_bar_kJ_mol": {"100 °C": 11.7, "200 °C": 8.6, "300 °C": 5.5, "400 °C": 2.3}, "paths": [{"whole_spin": "singlet", "tries": 240, "path": "The lowest found. A lower one may exist.", "stages": [{"saddle_between": "the reactants' complex and the products' complex, by descents in DFT", "imaginary_mode_cm-1": "76i", "enthalpy_over_the_free_reactants_at_298_K_kJ_mol": {"ωB97M-V": 20.8, "PW6B95-D3(BJ)": 5.7, "PBE0-D3(BJ)": 4.6, "r²SCAN-D4": -39.2, "CCSD(T)": -1.7, "range": "60.0 kJ/mol, 417% of their mean size", "signs": "differ"}, "of_which_zero_point_kJ_mol": 1.4, "entropy_at_298_K_J_mol_K": -166.2, "parting": ["Cu–I 2.39 Å, order 0.91", "Si–Si 3.35 Å, order 0.11"], "forming": ["Cu–Si 2.24 Å, order 0.78", "Si–I 2.95 Å, order 0.38"], "other_bonds_between_the_two": ["Cu–Si 2.29 Å, order 0.64"], "charge_on_the_first_reactants_atoms_e": 0.18, "structure_Å": "Cu 0.00 0.00 0.00; I 0.20 -2.21 0.89; Cl -1.87 -0.17 -2.86; Si -1.72 -1.09 -1.05; Cl -3.24 -0.57 0.18; Cl -1.98 -3.03 -1.60; Si -0.48 2.02 -0.84; Cl -2.35 2.82 -0.85; Cl 0.43 2.52 -2.59; Cl 0.58 2.96 0.67"}], "lowest_complexes_found": [{"what": "the reactants' complex", "enthalpy_over_the_free_reactants_at_298_K_kJ_mol": {"ωB97M-V": -67.5, "PW6B95-D3(BJ)": -71.4, "PBE0-D3(BJ)": -73.6, "r²SCAN-D4": -89.3, "range": "21.8 kJ/mol, 29% of their mean size", "signs": "agree"}, "entropy_at_298_K_J_mol_K": -134.6, "parting": ["Cu–I 2.38 Å, order 1.04", "Si–Si 2.31 Å, order 0.90"], "forming": ["Cu–Si 3.09 Å, order 0.05", "Si–I 5.44 Å, order 0.00"], "other_bonds_between_the_two": ["Cu–Cl 2.26 Å, order 0.45"], "charge_on_the_first_reactants_atoms_e": -0.23}]}], "rates": {"°C": [100, 200, 300, 400], "log10_rate_constant_cm3_per_molecule_and_s": {"ωB97M-V": [-18.1, -17.4, -16.8, -16.5], "PW6B95-D3(BJ)": [-16.0, -15.7, -15.5, -15.3], "PBE0-D3(BJ)": [-15.8, -15.6, -15.4, -15.2], "r²SCAN-D4": [-10.5, -10.8, -11.4, -11.8], "CCSD(T)": [-14.9, -14.9, -14.8, -14.7], "range": [7.6, 6.6, 5.4, 4.7]}, "ωB97M-V_log10_chance_per_collision": [-8.4, -7.7, -7.3, -6.9], "ωB97M-V_limited_at_300_°C_by": "a saddle", "ωB97M-V_tunnelling_factor_at_the_highest_saddle": [1.0, 1.0, 1.0, 1.0]}, "run_times": ["search over shapes, conformers and spins, with the learned potential OrbMol-v2, 4 runs (2 to 8 atoms): 12 to 23 s each on 4 vCPUs (AMD EPYC).", "ωB97X-D3(BJ) relaxations and vibrations, and single points in four functionals, in PySCF, 2 runs (2 to 5 atoms): 67 to 493 s each on 16 vCPUs (AMD EPYC, Intel Xeon).", "ωB97X-D3(BJ) relaxations and vibrations, and single points in four functionals, in PySCF, 2 runs (5 to 8 atoms): 157 to 576 s each on 8 vCPUs (AMD EPYC).", "search for a reaction's path, with the learned potential OrbMol-v2, 2 runs (10 atoms): 260 to 356 s each on 16 vCPUs (AMD EPYC).", "ωB97X-D3(BJ) saddle search and vibrations, and single points in four functionals, in PySCF (10 atoms): 6,397 s on 16 vCPUs (AMD EPYC).", "ωB97X-D3(BJ) relaxation of a complex, its vibrations, and single points in four functionals, in PySCF (10 atoms): 3,121 s on 16 vCPUs (AMD EPYC).", "CCSD(T) in a triple-zeta basis, and MP2 in that and a quadruple-zeta one, in PySCF (10 atoms): 9,443 s on 32 vCPUs (AMD EPYC).", "CCSD(T) in a triple-zeta basis, and MP2 in that and a quadruple-zeta one, in PySCF (2 atoms): 81 s on 4 vCPUs (AMD EPYC).", "CCSD(T) in a triple-zeta basis, and MP2 in that and a quadruple-zeta one, in PySCF (8 atoms): 1,452 s on 16 vCPUs (AMD EPYC).", "CCSD(T) in a triple-zeta basis, and MP2 in that and a quadruple-zeta one, in PySCF, 2 runs (5 atoms): 452 to 537 s each on 8 vCPUs (AMD EPYC)."]}